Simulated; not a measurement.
{"title": "Diffusion of Pd through NbB₂, as an interstitial", "series": ["Guests in NbB₂, between the sites", "Pd in conducting borides, oxides and phosphides, between the sites"], "method": "Plane-wave PAW DFT in our DFT code, in a neutral periodic cell of the ideal crystal, of fixed size, at 0 K, with no zero-point energy or spin–orbit coupling. The learned potentials PET-MAD-S 1.6 and PET-OMat-S 1.0 proposed starting structures, and give none of the values. r²SCAN relaxed them with quicker settings: a 2×2×2 k-mesh, a smearing of 0.2 eV, coarser grids, larger cores for a host's late metals, and plane waves that fade out around 390 eV. r²SCAN's energies are single points at those structures, on a 6×6×5 mesh (interpolated from a coarser one) with that cutoff at 390 eV and a search for lower electronic and magnetic states, and are extrapolated from a smearing of 0.1 eV to none. PBEsol, RPBE and optB86b-vdW gave single points on the coarse mesh, with spin only where r²SCAN has moments and with those structures stretched to each one's own lattice, and take r²SCAN's correction for the mesh.", "search": "As the barrier was high, each potential led a search of its own. In the one that is kept, the potential found 16 forms and tried 80 paths between them. Over both, r²SCAN made 74 relaxations, screened the saddles that could matter by single points, and made 51 climbing-image elastic bands, from bent starts. No saddle's vibrations were calculated. The search lets the guest push out a host atom that stays near, but adds no other defect to the ideal crystal. This is diffusion through the perfect lattice, while in a real film grain boundaries are often much faster.", "definitions": "The migration barrier is the highest saddle of the lowest path found on which the guest can travel without end, over the defect's lowest form. The highest saddle over the guest's own element is the solution energy plus the barrier. The guest comes from face-centred cubic Pd. A relaxation volume is by how much the defect would swell the crystal at a fixed shape (which the bulk modulus also assumes), and directions are on the conventional cell's three axes.", "known_errors": "Interstitials' barriers in compounds haven't been checked against measurements. In tests, a final mesh 1.6 times as dense moved 9 barriers by 0.01 eV on average (0.4% of their size, and 0.03 eV at most), and 21 vacancies' formation energies by 0.03 eV on average (1.4% of their size, and 0.13 eV at most). Cells of twice the size moved 14 barriers by 0.09 eV on average (3.0% of their size, and 0.39 eV at most), and 12 vacancies' formation energies by 0.07 eV on average (2.3% of their size, and 0.29 eV at most). VASP in our DFT code's place moved 7 barriers by 0.01 eV on average (0.3% of their size, and 0.02 eV at most), and 4 vacancies' formation energies by 0.01 eV on average (0.3% of their size, and 0.02 eV at most). The search can miss a lower path or form. Of 53 routes that a test searched again, twice as hard and with other potentials, 4 ended with a saddle or a resting form over 0.1 eV lower, and 2 with one that much higher, by up to 23% of the barrier. ", "host": {"name": "NbB₂", "structure": "AlB₂ type", "space_group": "P6/mmm (191)", "r²SCAN lattice constants, Å": [3.102, 3.102, 3.324], "r²SCAN bulk modulus, GPa": 297, "supercell": "192 sites, at least 12.41 Å from their images", "formation energy, eV per atom": {"r²SCAN": -0.75, "PBEsol": -0.79, "RPBE": -0.71, "optB86b-vdW": -0.74}, "r²SCAN mean Bader charges, e": {"Nb": 1.42, "B": -0.71}}, "values": {"migration barrier, eV": {"r²SCAN": 3.69, "PBEsol": 3.66, "RPBE": 3.6, "optB86b-vdW": 3.57}, "solution energy, eV": {"r²SCAN": 6.79, "PBEsol": 6.9, "RPBE": 6.67, "optB86b-vdW": 6.72}, "highest saddle over the guest's own element, eV": {"r²SCAN": 10.48, "PBEsol": 10.56, "RPBE": 10.27, "optB86b-vdW": 10.29}, "directions": "That barrier is for travel within the (0 0 1) plane or any equivalent.", "migration barrier in all three dimensions (an upper bound), eV": {"r²SCAN": 3.78, "PBEsol": 3.66, "RPBE": 3.64, "optB86b-vdW": 3.64}, "with the guest never resting on a host atom's site": {"lowest such form over the lowest of all, eV": {"r²SCAN": 3.57, "PBEsol": 3.51, "RPBE": 3.45, "optB86b-vdW": 3.44}, "migration barrier from that form, eV": {"r²SCAN": 0.13, "PBEsol": 0.15, "RPBE": 0.14, "optB86b-vdW": 0.14}}, "agreement": "r²SCAN, PBEsol, RPBE and optB86b-vdW put the migration barrier from 3.57 to 3.69 eV, a spread of 3% of r²SCAN's value."}, "rates": {"about": "Each is log₁₀ of a rate in s⁻¹, as ν exp(−E/kT) with that functional's energy. ν is 2.3 THz, the frequency in a sine-shaped well of the limiting hop's r²SCAN height, length and mass. That leaves out the entropy and the number of equivalent hops, which can add two or more decades, and an error of 0.1 eV is 0.75 decades at 400 °C.", "one interstitial's passages over the highest saddle": {"100 °C": {"r²SCAN": -37.5, "PBEsol": -37.1, "RPBE": -36.2, "optB86b-vdW": -35.9}, "400 °C": {"r²SCAN": -15.3, "PBEsol": -15.0, "RPBE": -14.6, "optB86b-vdW": -14.4}, "800 °C": {"r²SCAN": -5.0, "PBEsol": -4.8, "RPBE": -4.5, "optB86b-vdW": -4.4}}}, "the lowest form, in r²SCAN": {"form": "The guest is on a site of B, 0.02 Å from its centre. Empty or shared site: B (1.8 Å from the guest). An atom of B (2.1 Å from the guest) lies off the sites, 1.55 Å from an atom of B. An atom of B (2.1 Å from the guest) lies off the sites, 1.55 Å from an atom of B.", "guest's nearest atoms' distances, Å": {"B": [2.01, 2.01, 2.08, 2.08]}, "guest's moment, μB": 0.0, "relaxation volume, Å³": 23.6, "atoms around the guest (x y z from it, Å)": "B -1.73 1.04 0.00; B 1.73 1.04 0.00; B 0.00 -1.93 0.78; B 0.00 -1.93 -0.78; Nb 0.00 1.91 1.79; Nb 0.00 1.91 -1.79; Nb -1.66 -0.90 1.87; Nb 1.66 -0.90 1.87; Nb 1.66 -0.90 -1.87; Nb -1.66 -0.90 -1.87; B 1.44 -2.64 0.00; B -1.44 -2.64 0.00; B -3.12 0.03 0.00; B 3.12 0.03 0.00; B -1.57 2.74 0.00; B 1.57 2.74 0.00; B 0.00 0.03 3.35; B 0.00 0.03 -3.35"}, "the highest saddle, in r²SCAN": {"on a hop in which": "the guest moves 0.95 Å", "guest's nearest atoms' distances, Å": {"B": [2.03, 2.04, 2.2, 2.2], "Nb": [2.23, 2.24, 2.51]}, "guest's Bader charge, e": -0.58, "guest's Bader volume, Å³": 12.8, "guest's moment, μB": 0.0, "relaxation volume, Å³": 25.6, "atoms around the guest (x y z from it, Å)": "B 0.50 -0.27 1.96; B 0.50 -0.27 -1.96; B -1.10 0.65 1.79; B -1.10 0.65 -1.79; Nb -1.53 -1.62 0.00; Nb 0.64 2.14 0.00; Nb 2.19 -1.24 0.00; B 0.44 -2.06 1.72; B 0.44 -2.06 -1.72; B 2.03 0.68 1.72; B 2.03 0.68 -1.72; Nb -2.61 1.53 0.00; B -2.65 -0.28 1.72; B -2.65 -0.28 -1.72; B -1.07 2.47 1.72; B -1.07 2.47 -1.72"}, "path": {"about": "Energies here are r²SCAN's with the quicker settings, over form A, which is the lowest with the final ones. These hops can be repeated without end, and each round advances the guest by 1.55 Å along [0 1 0] on average.", "forms": {"A": {"energy, eV": 0.0, "form": "The guest is on a site of B, 0.02 Å from its centre. Empty or shared site: B (1.8 Å from the guest). An atom of B (2.1 Å from the guest) lies off the sites, 1.55 Å from an atom of B. An atom of B (2.1 Å from the guest) lies off the sites, 1.55 Å from an atom of B."}, "B": {"energy, eV": 3.61, "form": "The guest lies off the sites, 1.29 Å from the nearest."}, "C": {"energy, eV": 3.67, "form": "The guest lies off the sites, 1.55 Å from the nearest."}}, "hops": [{"from": "B", "to": "C", "in which": "the guest moves 0.95 Å", "top, eV": 3.71}, {"from": "C", "to": "B", "in which": "the guest moves 0.95 Å", "top, eV": 3.71}]}, "notes_on_the_results": {"doubts": ["In r²SCAN this ideal crystal would gain by forming vacancies at any chemical potentials, so a real one probably differs from it, and nothing is given for an equilibrium."]}, "run_times": ["r²SCAN relaxation of the perfect supercell, in our DFT code (192 atoms): 84 s on 16 vCPUs (AMD EPYC).", "r²SCAN single points at the full cutoff, on the fine mesh with a search for lower electronic states, and on the coarse mesh, in our DFT code (192 atoms): 821 s on 16 vCPUs (AMD EPYC).", "single points in PBEsol, RPBE, optB86b-vdW, in our DFT code (192 atoms): 158 s on 8 vCPUs (AMD EPYC).", "relaxations of a reference crystal or molecule in each functional, in our DFT code, 8 runs (1 to 36 atoms): 5 to 49 s each on 8 vCPUs (AMD EPYC, Intel Xeon).", "a search for forms and paths with the learned potential PET-OMat-S 1.0, which only proposes structures (193 atoms): 3,259 s on 8 vCPUs (AMD EPYC).", "a stretch of the search for the lowest path, which is many r²SCAN relaxations and elastic bands, in our DFT code, 2 runs (193 atoms): 775 to 1,239 s each on one H100.", "a search for forms and paths with the learned potential PET-MAD-S 1.6, which only proposes structures (193 atoms): 8,186 s on 8 vCPUs (AMD EPYC).", "r²SCAN single points at the full cutoff, on the fine mesh with a search for lower electronic states, and on the coarse mesh, in our DFT code, 5 runs (193 atoms): 33 to 44 s each on one H100.", "single points in PBEsol, RPBE, optB86b-vdW, in our DFT code (193 atoms): 31 s on one H100."]}